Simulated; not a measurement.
{"formula": "CrRh2O6", "space_group": "P4_2/mnm", "property": "magnetic ground state among collinear orders", "method": {"name": "r²SCAN", "program": "dft", "known_error": "On oxides and halides that come out as metals without a U in our tests, it told rightly whether a magnet has a net moment or is an antiferromagnet in 25 of 44, and gave moments to 32 of 38 that have no magnetic order. Its competing phases and elements may have used any of our builds. Put on one zero, their energies agreed within 0.13 meV per atom in nine of ten, but about one magnetic run in fifty ended in another state."}, "notes": ["The moments are spins alone, and a site's is that within a sphere whose radius is about 0.4 of its atom's shortest bond. That holds only a third to three quarters of a 4d or 5d ion's spin.", "A label such as O1 counts that element's sites, in the structure's order.", "The polarisation is averaged over about 0.1 eV.", "Moments that are too large can reverse the polarisation's sign, as they do in iron.", "In our tests r²SCAN made most magnetic metals' net moments too large, a few by over half. A weak moment can be several times too large, and even a large one may not be real.", "Without a U, r²SCAN can turn an insulating oxide or halide with moments into a metal."], "caution": "Some of these results are doubtful; see the notes after them.", "structure": {"cell": {"a": 4.468, "c": 9.085}, "sites": [["Cr", "2a", 0, 0, 0], ["Rh", "4e", 0, 0, 0.3324], ["O", "4f", 0.2996, 0.2996, 0], ["O", "8j", 0.3076, 0.3076, 0.3383]], "relaxed_in": "r²SCAN", "starting_structure": "a guess, made by putting other elements into another crystal's structure, and relaxing or resizing it with learned potentials"}, "values": {"magnetic_order": "ferrimagnetic", "kind_of_order_is_decided_in_this_method": true, "net_moment_μB_per_formula_unit": 0.12, "magnetisation_T": 0.016, "site_moments_μB": {"Cr": 1.76, "Rh": -0.41, "O1": -0.16, "O2": -0.15}, "spin_polarisation_at_fermi_level_percent": 7, "list_of_orders": [{"order": "parallel spins on Cr with Rh opposed", "energy_meV_per_magnetic_atom": 0}, {"order": "spins opposed in none of the Cr–Cr pairs at 4.47 Å and all at 5.53 Å (0.3 μB on Rh)", "energy_meV_per_magnetic_atom": 34}, {"order": "spins opposed in half of the Cr–Cr pairs at 4.47 Å and 1/4 at 5.53 Å", "energy_meV_per_magnetic_atom": 45}, {"order": "spins opposed in all of the Cr–Cr pairs at 4.47 Å and half at 5.53 Å (0.3 μB on only half of the Rh)", "energy_meV_per_magnetic_atom": 78}]}, "ground_state": {"method": "r²SCAN", "program": "dft", "energy_above_hull_meV_per_atom": 0}, "notes_on_the_results": {"notes": ["By their coarse meshes of k-points, the list's energies can be several meV off.", "This is the lowest state found from 21 collinear starts. The list's distances and energies, per Cr, are from rougher runs with fewer k-points, on the structure relaxed from parallel spins. With the two compared states relaxed and with the full k-points, the best other state whose large spins aren't parallel lies 31 meV per Cr higher. The list leaves out further states, from +83 up.", "It isn't a half-metal: the minority spin has a gap of 1.22 eV, but the Fermi level lies 0.07 eV below it.", "The ground state leaves out spin–orbit coupling, which is strong on Rh, and can change or remove the moments, and with them the order and any gap."]}}